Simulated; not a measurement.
{"formula": "Sc7InS5", "space_group": "Cmcm", "property": "orbital make-up of the electronic states", "method": {"name": "r²SCAN, with Löwdin's projections of the states", "program": "our DFT code", "known_error": "In our tests on 61 crystals, our DFT code and VASP agreed within 0.05 eV on a centre and 1 point on a share nine times in ten, but another choice of orbitals often changes a share by 10 to 60% of itself, and typically moves a centre by 0.1 eV, or by 0.3 for an early metal's d and 0.7 for a metal's p."}, "notes": ["Our DFT code projects the states on free atoms' orbitals, made orthogonal by Löwdin's method, and our own script averages over energy, so counts and shares are approximate.", "A shell's centre is the mean energy of the middle 80% of its filled states, over all its element's atoms, and its marks are the means around their 10% and 90% points. Its count includes its share of the bonds, so a formally empty shell has one too.", "Energies are from the Fermi level, and states are counted down to −17 eV. A shell may have gaps between its marks, so its centre is a mean and needn't be a level. Weight in a distant band can pull a mark far out, and the centre too.", "Densities of states are of both spins, and are converged to about 5%, except beside narrow peaks and in dips. Those at the Fermi level are averaged over about 0.1 eV, so beside a steep edge they take in its tail.", "The rest of the states lies in shells that aren't named, such as most elements' outer s, or in no orbital, as between the atoms. Most metals' empty p shells aren't projected on, so their neighbours' counts and shares take in part of that weight.", "The d shell of Sc is wide enough to take in part of the neighbours' states, so its weight in the filled states and at the Fermi level can be too high.", "These states are calculated without spin–orbit coupling, which would split In 5p."], "structure": {"cell": {"a": 3.684, "b": 12.287, "c": 22.036}, "sites": [["Sc", "4c", 0, 0.4935, 0.25], ["Sc", "8f", 0, 0.092, 0.6105], ["Sc", "8f", 0, 0.1755, 0.1722], ["Sc", "8f", 0, 0.3617, 0.5351], ["In", "4c", 0, 0.8062, 0.25], ["S", "4a", 0, 0, 0], ["S", "8f", 0, 0.2742, 0.0711], ["S", "8f", 0, 0.4547, 0.639]], "relaxed_in": "r²SCAN", "starting_structure": "a guess, made by putting other elements into another crystal's structure, and relaxing or resizing it with learned potentials"}, "values": {"filled_shells": {"Sc 3d": {"electrons_per_atom": 2.0, "centre_eV": -2.85, "lower_mark_eV": null, "upper_mark_eV": -0.2}, "In 5s": {"electrons_per_atom": 1.3, "centre_eV": -5.81, "lower_mark_eV": -7.2, "upper_mark_eV": -4.4}, "In 5p": {"electrons_per_atom": 2.8, "centre_eV": -1.82, "lower_mark_eV": -4.3, "upper_mark_eV": -1.0}, "S 3p": {"electrons_per_atom": 4.7, "centre_eV": -5.59, "lower_mark_eV": -6.9, "upper_mark_eV": -4.6}}, "states_at_the_fermi_level_per_eV_per_atom": 0.61, "mean_states_per_eV_per_atom_in_ranges_from_the_fermi_level": {"−1.5 to 0 eV": 0.4, "−0.3 to 0 eV": 0.58, "0 to 0.3 eV": 0.71, "0 to 1.5 eV": 0.83}, "shares_at_the_fermi_level_percent": {"Sc 3d": 86, "S 3p": 4, "In 5p": 3, "the rest": 8}, "states_at_the_fermi_level_per_eV_per_atom_of_its_element": {"Sc 3d": 0.97, "In 5s": 0.017, "In 5p": 0.21, "S 3p": 0.058}}, "ground_state": {"method": "r²SCAN", "program": "our DFT code", "energy_above_hull_meV_per_atom": 6, "magnetic_order": "none"}, "notes_on_the_results": {"notes": ["Part of Sc 3d lies far down, among the s bands, which pull its lower mark down to −8.6 eV, so that isn't given as a value.", "Within 1.5 eV of the Fermi level the density of states, per eV and atom and averaged over about 0.1 eV, is highest (1.33) at the upper end of that range. Within 1.5 eV of the Fermi level it is lowest (0.23) at −1.15 eV."]}, "run_times": {"this_property": ["Our DFT code, r²SCAN single point with density of states (26 atoms, 300 k-points, 1,083-point k-mesh for the density of states): 2.3 min on 16 vCPUs (AMD EPYC)."]}}